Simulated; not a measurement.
{"material": "F-43m SiGe(110) on Pbam Pb₃O₄(100)", "family": "junctions of semiconductors and insulators", "design": {"substrate": "Pb3O4", "film": "SiGe", "fit": 1}, "method": "One abrupt interface between two stoichiometric slabs in vacuum, at 0 K, with the film strained to the substrate. Indices are on the axes of each space group's standard setting. Each crystal was relaxed beforehand in r²SCAN+rVV10 in VASP. The learned potential PET-MAD ranked its faces and endings, and with D3 chose the arrangement, and but for magnetic metals and some other magnets set the film's thinning and inner displacements and each slab's far face, which DFT holds as they are. r²SCAN+rVV10 in our DFT code (PAW, 480 eV, dipole correction) relaxed up to 6 Å on each side of the interface, and the same atoms of each slab alone, for up to three pairs of endings. The values are those of the pair with the highest work of separation less the cost of its two cuts, which is the potential's less what the bare slabs gain in DFT. Band edges are those of the unstrained bulk crystals in HSE06, plus any spin–orbit shift from r²SCAN in VASP, lined up by the atoms' potentials in each slab's middle, and followed to the interface along any field there.", "check_against_measurements": {"summary": "The valence offsets were compared with published measurements on 103 pairs, whatever face was measured, and the conduction offsets on 40, many of them derived from measured gaps. They were 0.91 and 0.93 eV off (root mean square). Half of the valence offsets were within 0.38 eV, but 19 missed by over 1 eV, and the worst by 3.9 eV. Sorted afterwards, those with a face that is said to be made neutral by a partly filled plane, or with a warning of a field, did no better than predicting no change, and those with a gap of over 6 eV were about 1.2 eV off. The work and the dipole are unchecked. About a fifth of the library was added after this comparison: most of its magnets, ordered alloys and semimetals, every crystal of over 24 atoms, and those with Pr, Nd or a noble gas.", "properties": {"valence offset": {"bar": "missed, with a mean error in a change of 0.92 eV, against a bar of 0.35 and 1.76 for predicting no change", "least_change_taken_as_resolved": "0.95 eV"}, "conduction offset": {"bar": "missed, with a mean error in a change of 0.70 eV, against a bar of 0.35 and 1.42 for predicting no change", "least_change_taken_as_resolved": "0.95 eV"}}}, "known_limit": "Our DFT code often warns that a k-mesh, which is shifted off Γ, lacks the crystal's symmetry. For 107 bulk crystals with that warning, the HSE06 gaps were within 0.1 eV of VASP's. Its effect on the slabs is untested.", "warnings": ["Nothing tests how far the two crystals would react in time, or whether this interface could be grown. Other faces, endings or oxygen contents can give very different values."], "caution": "Some of these results are doubtful; see the notes after them.", "substrate": {"formula": "Pb3O4", "space_group": "Pbam", "lattice_lengths_A": [6.808, 9.883, 3.439], "face": "(100)", "cells_in_the_ending": 1, "outer_planes_before_relaxing": "O₂, Pb₃ at 1.1 Å, O₂ at 2.2 Å", "on_the_relaxed_bare_face": "each element's outermost atom lies at a depth of 0.0 Å for O and 0.9 Å for Pb", "hse06_gap_eV": 1.74, "r2scan_rvv10_gap_without_spin_orbit_coupling_eV": 1.23, "spin_orbit_coupling_included": true, "bare_ionisation_energy_eV": 6.44, "bare_electron_affinity_eV": 4.7}, "film": {"formula": "SiGe", "space_group": "F-43m", "lattice_lengths_A": [5.53, 5.53, 5.53], "face": "(110)", "cells_in_the_ending": 1, "outer_planes_before_relaxing": "SiGe, SiGe at 2.0 Å", "on_the_relaxed_bare_face": "each element's outermost atom lies at a depth of 0.0 Å for Ge and 0.7 Å for Si", "note": "The lattice lengths are the unstrained crystal's, and the bare levels the strained film's.", "hse06_gap_eV": 1.01, "r2scan_rvv10_gap_without_spin_orbit_coupling_eV": 0.72, "spin_orbit_coupling_included": true, "bare_ionisation_energy_eV": 5.2, "bare_electron_affinity_eV": 4.19}, "fit": "3 cells of SiGe(110) on 2 of Pb₃O₄(100), with [1-1-2] along [001], in 68.0 Å² and 176 atoms; the film is strained by +3.2% and +1.5% in the plane and −1.1% along its normal", "values": {"valence_offset_eV": 1.19, "conduction_offset_eV": 0.46, "work_of_separation_J_per_m2": 2.25, "shortest_distance_across_A": 1.61, "interface_dipole_eV": -0.05, "alignment": "staggered (type II), with the lower conduction edge in Pb₃O₄ and the higher valence edge in SiGe"}, "standard_errors": {}, "definitions": {"valence_offset_eV": "The film's valence edge less the substrate's.", "conduction_offset_eV": "The film's conduction edge less the substrate's.", "work_of_separation_J_per_m2": "The energy to part the interface into two relaxed slabs, with the film still strained.", "shortest_distance_across_A": "The shortest distance between an atom of the substrate and one of the film.", "interface_dipole_eV": "How far joining raises the film's levels against the substrate's, from where a common vacuum level puts them."}, "search": ["the learned potential PET-MAD, with D3's dispersion, relaxed 32 placings, and has a work of separation of 2.33 J/m² for this one", "Pb₃O₄ ends, before relaxing and in one cell of its face, in O₂, Pb₃ at 1.1 Å, O₂ at 2.2 Å", "SiGe ends, before relaxing and in one cell of its face, in SiGe, SiGe at 2.0 Å", "the far face of SiGe, away from the interface, is capped with hydrogen, which the count of atoms includes"], "other_endings": [], "bonding": "shortest distance across 1.61 Å (Si–O, the film's atom first); contacts within 1.17 times their covalent radii and 0.7 Å of both atoms' shortest: Si–O 2.9 per nm² at 1.61–1.63 Å, Ge–O 2.9 per nm² at 1.79–1.82 Å", "structure": {"cell_A": [[6.878, 0.0, 0.0], [0.0, 9.883, 0.0], [0.0, 0.0, 60.48]], "symbols": "O O Pb Pb Pb O O O O Pb Pb Pb O O O O Pb Pb Pb O O O O Pb Pb Pb O O O O Pb Pb Pb O O O O Pb Pb Pb O O O O Pb Pb Pb O O O O Pb Pb Pb O O O O Pb Pb Pb O O O O Pb Pb Pb O O O O Pb Pb Pb O O O O Pb Pb Pb O O O O Pb Pb Pb O O O O Pb Pb Pb O O Ge Si Ge Si Ge Si Ge Si Ge Si Ge Si Ge Si Ge Si Ge Si Ge Si Ge Si Ge Si H H Ge Si Ge Si Ge Si Ge Si Ge Si Ge Si Ge Si Ge Si Ge Si Ge Si Ge Si Ge Si H H Ge Si Ge Si Ge Si Ge Si Ge Si Ge Si Ge Si Ge Si Ge Si Ge Si Ge Si Ge Si H H", "substrate_atoms": 98, "positions_from_the_learned_potential_A": [[1.72, 1.01, 6.72], [0.0, 8.01, 6.75], [1.72, 3.1, 7.77], [0.0, 0.05, 7.64], [1.72, 6.94, 7.73], [0.0, 1.98, 8.77], [1.72, 8.99, 8.81], [1.72, 4.05, 10.01], [6.88, 6.85, 10.1], [1.72, 1.83, 11.1], [0.0, 4.95, 11.13], [1.72, 8.05, 11.13], [0.0, 3.03, 12.13], [1.72, 5.83, 12.23], [1.72, 0.89, 13.42], [0.0, 7.97, 13.51], [1.72, 3.09, 14.47], [0.0, 0.0, 14.52], [1.72, 6.79, 14.58], [0.0, 1.91, 15.53], [1.72, 8.99, 15.63], [1.72, 4.05, 16.82], [0.0, 6.85, 16.92], [1.72, 1.85, 17.88], [0.0, 4.94, 17.93], [1.72, 8.04, 17.98], [0.0, 3.03, 18.94], [1.72, 5.83, 19.04], [1.72, 0.89, 20.22], [0.0, 7.97, 20.32], [1.72, 3.09, 21.28], [0.0, 0.0, 21.33], [1.72, 6.79, 21.38], [0.0, 1.91, 22.34], [1.72, 8.99, 22.44], [1.72, 4.05, 23.63], [0.0, 6.85, 23.73], [1.67, 1.81, 25.16], [0.02, 4.94, 24.69], [1.71, 8.04, 24.72], [6.8, 3.15, 25.89], [1.76, 5.8, 25.81], [1.77, 1.23, 27.41], [0.06, 7.78, 27.08], [1.52, 3.08, 28.66], [6.84, 9.83, 28.16], [1.77, 6.62, 28.03], [6.58, 2.25, 29.67], [1.87, 8.53, 29.63], [5.16, 1.01, 6.72], [3.44, 8.01, 6.75], [5.16, 3.1, 7.77], [3.44, 0.05, 7.64], [5.16, 6.94, 7.73], [3.44, 1.98, 8.77], [5.16, 8.99, 8.81], [5.16, 4.05, 10.01], [3.44, 6.85, 10.1], [5.16, 1.83, 11.1], [3.44, 4.95, 11.13], [5.16, 8.05, 11.13], [3.44, 3.03, 12.13], [5.16, 5.83, 12.23], [5.16, 0.89, 13.42], [3.44, 7.97, 13.51], [5.16, 3.09, 14.47], [3.44, 0.0, 14.52], [5.16, 6.79, 14.58], [3.44, 1.91, 15.53], [5.16, 8.99, 15.63], [5.16, 4.05, 16.82], [3.44, 6.85, 16.92], [5.16, 1.85, 17.88], [3.44, 4.94, 17.93], [5.16, 8.04, 17.98], [3.44, 3.03, 18.94], [5.16, 5.83, 19.04], [5.16, 0.89, 20.22], [3.44, 7.97, 20.32], [5.16, 3.09, 21.28], [3.44, 0.0, 21.33], [5.16, 6.79, 21.38], [3.44, 1.91, 22.34], [5.16, 8.99, 22.44], [5.16, 4.05, 23.63], [3.44, 6.85, 23.73], [5.14, 1.75, 24.39], [3.43, 4.93, 24.66], [5.15, 8.0, 24.84], [3.5, 3.04, 25.72], [5.14, 5.76, 25.84], [5.24, 0.96, 26.76], [3.55, 7.78, 27.31], [5.05, 3.0, 27.48], [3.55, 9.78, 28.54], [5.25, 6.55, 28.12], [2.92, 2.04, 30.03], [5.22, 8.35, 29.97], [4.8, 8.24, 52.47], [4.86, 5.83, 52.49], [1.39, 8.26, 50.6], [6.0, 9.11, 50.6], [4.83, 8.26, 48.66], [2.55, 9.11, 48.67], [1.39, 8.26, 46.73], [5.99, 9.11, 46.73], [4.83, 8.26, 44.8], [2.55, 9.11, 44.8], [5.98, 1.68, 42.87], [5.99, 9.11, 42.87], [4.83, 8.26, 40.93], [2.55, 9.11, 40.93], [1.39, 8.26, 39.0], [5.99, 9.11, 39.0], [4.83, 8.26, 37.07], [2.55, 9.11, 37.07], [1.4, 8.27, 35.11], [5.99, 9.11, 35.14], [4.82, 8.25, 33.24], [2.57, 9.14, 33.18], [1.34, 8.21, 31.3], [5.92, 9.0, 31.26], [5.5, 8.72, 53.76], [4.18, 5.36, 53.73], [0.22, 4.95, 52.47], [0.28, 2.54, 52.49], [3.68, 4.97, 50.6], [1.41, 5.82, 50.6], [0.25, 4.97, 48.66], [4.84, 5.81, 48.67], [3.68, 4.97, 46.73], [1.41, 5.81, 46.73], [0.24, 4.97, 44.8], [4.84, 5.81, 44.8], [1.39, 8.26, 42.87], [1.41, 5.81, 42.87], [0.24, 4.97, 40.93], [4.84, 5.81, 40.93], [3.68, 4.97, 39.0], [1.41, 5.81, 39.0], [0.24, 4.97, 37.07], [4.84, 5.81, 37.07], [3.69, 4.98, 35.12], [1.41, 5.81, 35.12], [0.19, 4.92, 33.21], [4.78, 5.82, 33.13], [3.85, 5.04, 31.04], [1.74, 5.86, 31.69], [0.92, 5.42, 53.76], [6.47, 2.07, 53.73], [2.51, 1.65, 52.47], [2.57, 9.13, 52.49], [5.97, 1.67, 50.6], [3.7, 2.52, 50.6], [2.54, 1.68, 48.66], [0.26, 2.52, 48.67], [5.98, 1.68, 46.73], [3.7, 2.52, 46.73], [2.54, 1.68, 44.8], [0.26, 2.52, 44.8], [3.68, 4.97, 42.87], [3.7, 2.52, 42.87], [2.54, 1.68, 40.93], [0.26, 2.52, 40.93], [5.98, 1.68, 39.0], [3.7, 2.52, 39.0], [2.54, 1.68, 37.07], [0.26, 2.52, 37.07], [5.98, 1.67, 35.12], [3.71, 2.53, 35.15], [2.57, 1.7, 33.23], [0.28, 2.49, 33.17], [5.95, 1.64, 31.25], [3.71, 2.61, 31.32], [3.21, 2.13, 53.76], [1.89, 8.66, 53.73]], "relaxed_positions_A": [[1.72, 1.01, 6.72], [0.0, 8.01, 6.75], [1.72, 3.1, 7.77], [0.0, 0.05, 7.64], [1.72, 6.94, 7.73], [0.0, 1.98, 8.77], [1.72, 8.99, 8.81], [1.72, 4.05, 10.01], [6.88, 6.85, 10.1], [1.72, 1.83, 11.1], [0.0, 4.95, 11.13], [1.72, 8.05, 11.13], [0.0, 3.03, 12.13], [1.72, 5.83, 12.23], [1.72, 0.89, 13.42], [0.0, 7.97, 13.51], [1.72, 3.09, 14.47], [0.0, 0.0, 14.52], [1.72, 6.79, 14.58], [0.0, 1.91, 15.53], [1.72, 8.99, 15.63], [1.72, 4.05, 16.82], [0.0, 6.85, 16.92], [1.72, 1.85, 17.88], [0.0, 4.94, 17.93], [1.72, 8.04, 17.98], [0.0, 3.03, 18.94], [1.72, 5.83, 19.04], [1.72, 0.89, 20.22], [0.0, 7.97, 20.32], [1.72, 3.09, 21.28], [0.0, 0.0, 21.33], [1.72, 6.79, 21.38], [0.0, 1.91, 22.34], [1.72, 8.99, 22.44], [1.72, 4.05, 23.63], [0.0, 6.85, 23.73], [1.68, 1.81, 25.12], [0.02, 4.94, 24.7], [1.71, 8.02, 24.76], [6.8, 3.15, 25.87], [1.75, 5.81, 25.81], [1.76, 1.19, 27.35], [0.06, 7.81, 27.08], [1.52, 3.09, 28.57], [6.86, 9.86, 28.18], [1.77, 6.64, 28.06], [6.55, 2.34, 29.61], [1.91, 8.52, 29.61], [5.16, 1.01, 6.72], [3.44, 8.01, 6.75], [5.16, 3.1, 7.77], [3.44, 0.05, 7.64], [5.16, 6.94, 7.73], [3.44, 1.98, 8.77], [5.16, 8.99, 8.81], [5.16, 4.05, 10.01], [3.44, 6.85, 10.1], [5.16, 1.83, 11.1], [3.44, 4.95, 11.13], [5.16, 8.05, 11.13], [3.44, 3.03, 12.13], [5.16, 5.83, 12.23], [5.16, 0.89, 13.42], [3.44, 7.97, 13.51], [5.16, 3.09, 14.47], [3.44, 0.0, 14.52], [5.16, 6.79, 14.58], [3.44, 1.91, 15.53], [5.16, 8.99, 15.63], [5.16, 4.05, 16.82], [3.44, 6.85, 16.92], [5.16, 1.85, 17.88], [3.44, 4.94, 17.93], [5.16, 8.04, 17.98], [3.44, 3.03, 18.94], [5.16, 5.83, 19.04], [5.16, 0.89, 20.22], [3.44, 7.97, 20.32], [5.16, 3.09, 21.28], [3.44, 0.0, 21.33], [5.16, 6.79, 21.38], [3.44, 1.91, 22.34], [5.16, 8.99, 22.44], [5.16, 4.05, 23.63], [3.44, 6.85, 23.73], [5.15, 1.75, 24.45], [3.43, 4.93, 24.66], [5.15, 7.99, 24.9], [3.49, 3.04, 25.72], [5.15, 5.77, 25.82], [5.26, 0.98, 26.78], [3.55, 7.76, 27.3], [5.06, 3.02, 27.52], [3.56, 9.79, 28.54], [5.26, 6.58, 28.16], [2.91, 2.05, 29.94], [5.19, 8.3, 29.91], [4.81, 8.22, 52.4], [4.86, 5.81, 52.42], [1.39, 8.24, 50.53], [6.0, 9.09, 50.53], [4.83, 8.24, 48.6], [2.55, 9.08, 48.6], [1.39, 8.24, 46.66], [5.99, 9.09, 46.66], [4.83, 8.24, 44.73], [2.55, 9.09, 44.73], [5.98, 1.65, 42.8], [5.99, 9.09, 42.8], [4.83, 8.24, 40.86], [2.55, 9.09, 40.87], [1.39, 8.24, 38.93], [5.99, 9.09, 38.93], [4.83, 8.24, 37.0], [2.55, 9.09, 37.0], [1.39, 8.24, 35.05], [5.99, 9.09, 35.09], [4.82, 8.27, 33.18], [2.58, 9.14, 33.15], [1.34, 8.22, 31.28], [5.92, 8.98, 31.18], [5.5, 8.69, 53.69], [4.18, 5.34, 53.66], [0.22, 4.92, 52.4], [0.28, 2.51, 52.42], [3.68, 4.94, 50.53], [1.41, 5.8, 50.53], [0.25, 4.95, 48.6], [4.85, 5.79, 48.6], [3.68, 4.95, 46.66], [1.41, 5.79, 46.66], [0.25, 4.95, 44.73], [4.85, 5.79, 44.73], [1.39, 8.24, 42.8], [1.41, 5.79, 42.8], [0.25, 4.95, 40.86], [4.85, 5.79, 40.87], [3.68, 4.95, 38.93], [1.41, 5.79, 38.93], [0.25, 4.95, 37.0], [4.85, 5.79, 37.0], [3.7, 4.95, 35.05], [1.41, 5.79, 35.04], [0.16, 4.87, 33.11], [4.79, 5.84, 33.1], [3.84, 4.99, 31.03], [1.75, 5.85, 31.68], [0.92, 5.4, 53.69], [6.47, 2.04, 53.66], [2.51, 1.63, 52.4], [2.57, 9.1, 52.42], [5.97, 1.65, 50.53], [3.71, 2.5, 50.53], [2.54, 1.65, 48.6], [0.26, 2.5, 48.6], [5.98, 1.65, 46.66], [3.7, 2.5, 46.66], [2.54, 1.65, 44.73], [0.26, 2.5, 44.73], [3.68, 4.95, 42.8], [3.7, 2.5, 42.8], [2.54, 1.65, 40.86], [0.26, 2.5, 40.87], [5.98, 1.65, 38.93], [3.7, 2.5, 38.93], [2.54, 1.65, 37.0], [0.26, 2.5, 37.0], [5.98, 1.65, 35.06], [3.7, 2.51, 35.09], [2.55, 1.68, 33.17], [0.26, 2.44, 33.11], [5.93, 1.63, 31.17], [3.69, 2.57, 31.27], [3.21, 2.11, 53.69], [1.89, 8.63, 53.66]], "largest_force_eV_per_A": 0.072}, "notes_on_the_results": {"warnings": ["Alone, the slab of SiGe has states deep in its gap, as a face that isn't fully reconstructed does. Its bare levels, the dipole and the work may therefore be far from a real surface's, and so may the line-up where the crystals hardly bond."]}, "run_times": ["structure search with the learned potential PET-MAD and D3 (176 atoms): 343 s on 16 vCPUs (AMD EPYC).", "r²SCAN+rVV10 potentials and edges of a bulk crystal in our DFT code, 2 runs (2 to 14 atoms): 3 to 8 s each on 16 vCPUs (AMD EPYC).", "HSE06 band edges of a bulk crystal in our DFT code, 2 runs (2 to 14 atoms): 4 to 11 s each on 16 vCPUs (AMD EPYC, Intel Xeon).", "r²SCAN+rVV10 relaxation of a slab in our DFT code, 3 runs (78 to 176 atoms): 124 to 734 s each on 16 vCPUs (Intel Xeon).", "r²SCAN+rVV10 single point of a slab in our DFT code, 3 runs (78 to 176 atoms): 52 to 854 s each on 16 vCPUs (Intel Xeon)."]}